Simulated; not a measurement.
{"formula": "ScZr4Pt5Sn5", "space_group": "R3m", "property": "plasma frequency and Fermi velocity", "method": {"name": "r²SCAN", "program": "The DFT code and BoltzTraP2 26.3.1", "known_error": "In our tests on 28 metals, its plasma frequencies missed the measured ones by 13% in the median and were mostly too high, most of all in the magnets Fe and FeSn, at 1.7 and 2.6 times the measured."}, "notes": ["BoltzTraP2 interpolated the bands from 512 irreducible k-points. The sums over the Fermi surface are at 300 K, without spin–orbit coupling. The plasma frequency is Drude's, unscreened. All electrons are taken to have one mean free path λ, which isn't calculated. Correlations that make electrons heavier are left out."], "values": {"plasma_frequency_eV": 1.4, "rms_fermi_velocity_1e5_m_per_s": 2.35, "resistivity_times_mean_free_path_1e-16_ohm_m2": 61.1, "lowest_plasma_frequency_eV": 1.03, "highest_plasma_frequency_eV": 1.56, "resistivity_times_mean_free_path_along_best_axis_1e-16_ohm_m2": 49.5, "resistivity_times_mean_free_path_along_worst_axis_1e-16_ohm_m2": 115}, "structure": {"cell": {"a": 4.509, "c": 55.308}, "sites": [["Sc", "3a", 0, 0, 0], ["Zr", "3a", 0, 0, 0.1993], ["Zr", "3a", 0, 0, 0.3992], ["Zr", "3a", 0, 0, 0.5991], ["Zr", "3a", 0, 0, 0.7993], ["Pt", "3a", 0, 0, 0.05], ["Pt", "3a", 0, 0, 0.2493], ["Pt", "3a", 0, 0, 0.4496], ["Pt", "3a", 0, 0, 0.6487], ["Pt", "3a", 0, 0, 0.8493], ["Sn", "3a", 0, 0, 0.0996], ["Sn", "3a", 0, 0, 0.2995], ["Sn", "3a", 0, 0, 0.4994], ["Sn", "3a", 0, 0, 0.699], ["Sn", "3a", 0, 0, 0.8993]], "relaxed_in": "r²SCAN", "starting_structure": "a guess, made by putting other elements into another crystal's structure, and relaxing or resizing it with learned potentials"}, "ground_state": {"method": "r²SCAN", "program": "dft", "energy_above_hull_meV_per_atom": 5, "magnetic_order": "none"}, "notes_on_the_results": {"notes": ["The plasma frequency is 1.56 eV in the ab plane and 1.03 along c, with a root mean square of 1.40. On their own k-mesh, these sums have 0.30 states per eV and atom at the Fermi level.", "The resistivity times λ is 49.5 × 10⁻¹⁶ Ω m² in the ab plane and 115 along c, with a harmonic mean of 61.1.", "The remaining notes are on the crystal's structure and ground state.", "The ground state's Fermi level lies about 0.5 eV below a gap of about 0.7 eV, with 1 hole between them for every 15 atoms."]}, "run_times": {"this_property": ["r²SCAN single point with band energies, 7 runs (15 atoms, 169 k-points): from 13 s (bands at 28 k-points) to 83 s (bands at 512 k-points) on 16 vCPUs (AMD EPYC), summing to 6.2 min.", "BoltzTraP2, band interpolation and Boltzmann transport, 4 runs (15 atoms, 11 bands): from 2 s (28 irreducible k-points) to 5 s (512 irreducible k-points) on 4 vCPUs (AMD EPYC), summing to 11 s.", "Together these used 1.7 vCPU-hours."]}}